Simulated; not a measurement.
{"formula": "Ac6ZnSi2S14", "space_group": "P3", "property": "Bader charges", "method": {"name": "r²SCAN+rVV10, with Bader's analysis of the density", "program": "our DFT code", "known_error": "In our tests on over 100 crystals, our DFT code's and VASP's mean charges of an element differed by 0.01 e in the median, and by about 0.3 e at most, in perchlorates, where our DFT code's match a calculation with all the electrons."}, "notes": ["Sites are numbered by element in the order of the structure's list, and are given only where an element's atoms differ by 0.05 e or more.", "A Bader charge is not an oxidation state: in a salt it's usually smaller, and in an alloy it also counts how the atoms share the space.", "Our own script averages the atoms' charges, and gives any maximum of the density on a bond between two like atoms of a non-metal or metalloid to those atoms.", "The values leave out spin–orbit coupling.", "The remaining notes are on the crystal's structure and ground state.", "The gap in r²SCAN+rVV10 is typically 20 to 30% too narrow, by our tests."], "caution": "The crystal's structure or ground state is in some doubt; see the notes after the results.", "structure": {"cell": {"a": 10.683, "c": 5.884}, "sites": [["Zn", "1a", 0, 0, -0.2044], ["Ac", "3d", 0.1171, 0.3476, 0.2783], ["Ac", "3d", 0.3671, 0.246, 0.7703], ["Si", "1b", "1/3", "2/3", 0.6972], ["Si", "1c", "2/3", "1/3", 0.1858], ["S", "1b", "1/3", "2/3", 0.054], ["S", "1c", "2/3", "1/3", 0.5442], ["S", "3d", 0.0784, 0.2399, 0.7832], ["S", "3d", 0.122, 0.591, 0.5602], ["S", "3d", 0.2585, 0.1743, 0.2836], ["S", "3d", 0.524, 0.1224, 0.0529]], "relaxed_in": "r²SCAN+rVV10", "starting_structure": "a guess, made by putting other elements into another crystal's structure, and relaxing or resizing it with learned potentials"}, "values": {"mean_charges_e": {"Zn": 0.88, "Ac": 2.1, "Si": 2.71, "S": -1.35}, "charges_of_unlike_sites_e": {"S1": -1.43, "S2": -1.42, "S3": -1.23, "S4": -1.4, "S5": -1.34, "S6": -1.39}, "mean_basin_volumes_Å3": {"Zn": 14.5, "Ac": 24.0, "Si": 5.5, "S": 29.4}}, "ground_state": {"method": "r²SCAN+rVV10", "program": "our DFT code", "energy_above_hull_meV_per_atom": 0, "magnetic_order": "none"}, "notes_on_the_results": {"notes": ["The remaining notes are on the crystal's structure and ground state.", "The crystal's relaxation moved far from the starting structure."]}, "run_times": {"this_property": ["Our DFT code, r²SCAN+rVV10 single point with Bader charges (23 atoms, 60 k-points): 46 s on 16 vCPUs (Intel Xeon)."]}}